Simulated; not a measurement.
{"film": "amorphous In–Ga oxide (In:Ga = 1:1)", "defect": "one Cl in place of an O", "method": "Plane-wave PAW DFT in our DFT code, at the one k-point (¼, ¼, ¼) and at the film's own fixed lattice. r²SCAN found the structures, with the middle of a smooth cutoff at 330 eV in the searches and then at 540 eV. HSE06, DD-PBE0 and HISS are single points at those structures, at 510 eV. DD-PBE0 has 1/ε∞ = 0.275 of exact exchange, by the film's calculated ε∞, and HISS is a double range-separated hybrid. An even number of electrons was relaxed without spin, and then tested for a lower magnetic state in r²SCAN, but not in the hybrids. \"HSE06, relaxed\" is no single point, but has each structure converged again in HSE06. At each charge DFT relaxed starting structures about the site. Where a first round of those gave a form of the wanted sort, with an even number of electrons, a learned potential proposed more. The lowest form of that sort was taken, which needn't be the lowest in the cell. Where hops were searched, it then settled, step by step, into any lower minimum that it reaches with its charge kept, either over less than 0.2 eV or, if that minimum is no hop away, by a way no higher than its lowest hop. The film wasn't annealed about it. At +1 it's the ion Cl⁻ at the chosen O's site, or within 2.5 Å of it. At −1, r²SCAN searched for a form that traps two further electrons on metals, of which one lies within 4.2 Å of that site or of the ion. Where there is none, or the level (+1/−1) lies over the conduction edge, it's a shallow donor as far as this search shows, and any such trap is at most metastable. Its starts had the ion at or beside its site, so that form and level are for an ion that has had no time to diffuse away. Parting into a neutral vacancy and a distant ion is often lower, and is estimated apart, where both were calculated. That adds the vacancy's formation energy to that of the added ion that is its cell's lowest in r²SCAN, with no interaction or barrier. Charge 0 wasn't searched, since all three traps of one electron that we tested gave it to the band in a larger cell. A hop moves the defect by over 1.5 Å, or changes which anions are bonded to each other. It keeps its charge all the way, and in r²SCAN has a barrier back of at least 0.15 eV. Ways on which the charge leaves for a band weren't aimed at, and don't count. A move of under 2.5 Å counts only if the ion both loses a metal and gains one. Changing places with an O was hardly searched. A hop may only cross the void that it's in, and leaving that can take several times as much, so the lowest doesn't show how mobile it is. Its hops were aimed at places between the film's atoms. Most leave its own site vacant, though an O may move in. Those by way of a second vacancy, which may be far lower, weren't searched. A hop's barrier is r²SCAN's highest saddle over the start, with no zero-point energy or correction for images. Where it has several, those within 0.1 eV of that one were tested too, and some lower ones, as where its prefactor is large. Its rate adds the waiting time over any of them that lengthens the wait by a quarter or more in some method. An untested one may still be the slowest. A rate is along that one way, and counts no time in any minimum but the start. A hop's end may fall further. A single hop may be undone, so these aren't the activation energies of diffusion. Rates are from harmonic transition-state theory with quantum modes and no thermal expansion, times Skodje and Truhlar's tunnelling factor for a parabolic barrier. A prefactor is one saddle's rate divided by exp(−barrier/kT), so it includes the zero-point energy, which the barrier leaves out. Every method's rate has r²SCAN's prefactor, in which any other mode within 15 cm⁻¹ of zero counts as 15. A hop is a site's lowest of its sort in r²SCAN, even where the defect would sooner ionise. A site has no value where none of that sort was converged, and may have none where its search suggests a lower one, so those that have one needn't be typical. Nor has it one in a method in which the hop is shallow, with a filled level at its start or a counted saddle over the conduction edge or within 0.3 eV of it. Of a site's hops that end with the same sort of bonds among anions, only the lowest counts, and none does where a lower way was left unjoined. Two sites that lead to one form and hop count once. Each quantity is over the sites that have it in all the methods shown, if there are at least four, and a method that lacks over a fifth of its sites isn't shown. Any groups are by the metals about the defect's anion at the start.", "film's_making": "The film is modelled by 8 cubic, periodic and stoichiometric cells of 180 atoms, with no surface and no hydrogen of their own. A learned potential cooled each from a melt, at 10 K/ps from 1,900 to 700 K, at no pressure. r²SCAN relaxed the cells to zero pressure, though a cube keeps a shear stress of about 1 GPa, and aged them: it put a vacancy (neutral, and +2) or a proton at each O, or a hydride beside each metal atom, relaxed, undid that and relaxed again, and kept any form that was over 0.04 eV lower with no O–O or metal–metal bond. A wider search can still find lower ones. A sputtered or ALD film isn't made so, and its structure may differ.", "known_errors": {"hops": "At 14 sites of seven such defects in two compositions, r²SCAN's search was repeated with about twice the starts and paths. Two, of F and Cl in an O's place, found lower starts and hadn't ended. Of the others' 14 lowest barriers, eight stayed within 0.05 eV, and six fell, by 3 to 23%, so a lower hop is often missed. Converged again in cells four times as large, in r²SCAN at the lower cutoff, 13 barriers moved by 0.06 eV (root mean square; 4% of their mean), and one of them by about 20%. Another, which moves 26 atoms, didn't converge there. At the same structures, 94 r²SCAN barriers, none of them O₂'s, differed in VASP by 0.05 eV (root mean square; 4% of their mean), and the oxide ion's by 9%. Against the RPA at the same structures, 131 barriers of F, Cl, N₂ and the oxide ion differed by 8% in r²SCAN, 4% in HSE06, 5% in DD-PBE0 and 14% in HISS (root mean squares, over their mean of 1.3 eV). These defects' prefactors weren't tested, and nor was the harmonic approximation."}, "lab_check": {"hops": "We know of no measured barrier or rate that is surely this defect's, so these values are unchecked."}, "density_g/cm³": 6.02, "sites": "8 in 8 cells, each an O that was chosen at random, apart from its cell's others", "sites_at_which_a_hop_was_found,_by_charge": {"+1": 8}, "the barrier of the lowest hop found at charge +1 (Cl moves to another place), in eV": {"sites": 8, "mean": {"r²SCAN": 1.86, "HSE06": 1.9, "DD-PBE0": 1.91, "HISS": 2.03, "HSE06, relaxed": 1.9}, "standard_deviation": {"r²SCAN": 0.54, "HSE06": 0.66, "DD-PBE0": 0.69, "HSE06, relaxed": 0.64}, "least": {"r²SCAN": 1.05, "HSE06": 0.88, "HSE06, relaxed": 0.93}, "most": {"r²SCAN": 2.84, "HSE06": 3.0, "DD-PBE0": 3.07, "HISS": 3.4, "HSE06, relaxed": 2.99}}, "log10 of the rate per second of the lowest hop found at charge +1 (Cl moves to another place), at 100 °C": {"sites": 7, "mean": {"r²SCAN": -13.0, "HSE06": -13.7, "DD-PBE0": -14.0, "HISS": -15.8, "HSE06, relaxed": -13.8}, "standard_deviation": {"r²SCAN": 6.5, "HSE06": 8.1, "DD-PBE0": 8.6, "HISS": 10.9, "HSE06, relaxed": 7.9}}, "log10 of the rate per second of the lowest hop found at charge +1 (Cl moves to another place), at 250 °C": {"sites": 7, "mean": {"r²SCAN": -5.7, "HSE06": -6.1, "DD-PBE0": -6.3, "HISS": -7.6, "HSE06, relaxed": -6.2}, "standard_deviation": {"r²SCAN": 4.4, "HSE06": 5.6, "DD-PBE0": 5.9, "HISS": 7.7, "HSE06, relaxed": 5.4}}, "log10 of the rate per second of the lowest hop found at charge +1 (Cl moves to another place), at 400 °C": {"sites": 7, "mean": {"r²SCAN": -1.6, "HSE06": -1.9, "DD-PBE0": -2.1, "HISS": -3.0, "HSE06, relaxed": -2.0}, "standard_deviation": {"r²SCAN": 3.3, "HSE06": 4.2, "DD-PBE0": 4.4, "HISS": 5.9, "HSE06, relaxed": 4.1}}}